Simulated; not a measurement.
{"material": "Fm-3m RbBr(100) on R-3c RhF₃(10-14)", "family": "junctions of semiconductors and insulators", "design": {"substrate": "RhF3", "film": "RbBr", "fit": 1}, "method": "One abrupt interface between two stoichiometric slabs in vacuum, at 0 K, with the film strained to the substrate. Indices are on the axes of each space group's standard setting. Each crystal was relaxed beforehand in r²SCAN+rVV10 in VASP. The learned potential PET-MAD ranked its faces and endings, and with D3 chose the arrangement, and but for magnetic metals and some other magnets set the film's thinning and inner displacements and each slab's far face, which DFT holds as they are. r²SCAN+rVV10 in our DFT code (PAW, 480 eV, dipole correction) relaxed up to 6 Å on each side of the interface, and the same atoms of each slab alone, for up to three pairs of endings. The values are those of the pair with the highest work of separation less the cost of its two cuts, which is the potential's less what the bare slabs gain in DFT. Band edges are those of the unstrained bulk crystals in HSE06, plus any spin–orbit shift from r²SCAN in VASP, lined up by the atoms' potentials in each slab's middle, and followed to the interface along any field there.", "check_against_measurements": {"summary": "The valence offsets were compared with published measurements on 103 pairs, whatever face was measured, and the conduction offsets on 40, many of them derived from measured gaps. They were 0.91 and 0.93 eV off (root mean square). Half of the valence offsets were within 0.38 eV, but 19 missed by over 1 eV, and the worst by 3.9 eV. Sorted afterwards, those with a face that is said to be made neutral by a partly filled plane, or with a warning of a field, did no better than predicting no change, and those with a gap of over 6 eV were about 1.2 eV off. The work and the dipole are unchecked. About a fifth of the library was added after this comparison: most of its magnets, ordered alloys and semimetals, every crystal of over 24 atoms, and those with Pr, Nd or a noble gas.", "properties": {"valence offset": {"bar": "missed, with a mean error in a change of 0.92 eV, against a bar of 0.35 and 1.76 for predicting no change", "least_change_taken_as_resolved": "0.95 eV"}, "conduction offset": {"bar": "missed, with a mean error in a change of 0.70 eV, against a bar of 0.35 and 1.42 for predicting no change", "least_change_taken_as_resolved": "0.95 eV"}}}, "known_limit": "Our DFT code often warns that a k-mesh, which is shifted off Γ, lacks the crystal's symmetry. For 107 bulk crystals with that warning, the HSE06 gaps were within 0.1 eV of VASP's. Its effect on the slabs is untested.", "warnings": ["Nothing tests how far the two crystals would react in time, or whether this interface could be grown. Other faces, endings or oxygen contents can give very different values."], "substrate": {"formula": "RhF3", "space_group": "R-3c", "lattice_lengths_A": [4.837, 4.837, 13.542], "face": "(10-14)", "cells_in_the_ending": 1, "outer_planes_before_relaxing": "F₂, Rh₂F₂ at 0.9 Å, F₂ at 1.7 Å, F₂ at 2.6 Å", "on_the_relaxed_bare_face": "each element's outermost atom lies at a depth of 0.0 Å for F and 1.0 Å for Rh", "hse06_gap_eV": 3.2, "r2scan_rvv10_gap_without_spin_orbit_coupling_eV": 1.43, "spin_orbit_coupling_included": true, "bare_ionisation_energy_eV": 8.87, "bare_electron_affinity_eV": 5.67}, "film": {"formula": "RbBr", "space_group": "Fm-3m", "lattice_lengths_A": [6.857, 6.857, 6.857], "face": "(100)", "cells_in_the_ending": 1, "outer_planes_before_relaxing": "RbBr, RbBr at 3.4 Å", "on_the_relaxed_bare_face": "each element's outermost atom lies at a depth of 0.0 Å for Br and 0.0 Å for Rb", "note": "The lattice lengths are the unstrained crystal's, and the bare levels the strained film's.", "hse06_gap_eV": 5.36, "r2scan_rvv10_gap_without_spin_orbit_coupling_eV": 4.85, "spin_orbit_coupling_included": true, "bare_ionisation_energy_eV": 6.35, "bare_electron_affinity_eV": 0.99}, "fit": "3 cells of RbBr(100) on 2 of RhF₃(10-14), with [011] along [1-210], in 69.5 Å² and 180 atoms; the film is strained by −0.2% and −1.2% in the plane and +0.4% along its normal", "values": {"valence_offset_eV": -0.63, "conduction_offset_eV": 1.53, "work_of_separation_J_per_m2": 0.94, "shortest_distance_across_A": 2.45, "interface_dipole_eV": -3.15, "alignment": "straddling (type I), with the lower conduction edge in RhF₃ and the higher valence edge in RhF₃"}, "standard_errors": {}, "definitions": {"valence_offset_eV": "The film's valence edge less the substrate's.", "conduction_offset_eV": "The film's conduction edge less the substrate's.", "work_of_separation_J_per_m2": "The energy to part the interface into two relaxed slabs, with the film still strained.", "shortest_distance_across_A": "The shortest distance between an atom of the substrate and one of the film.", "interface_dipole_eV": "How far joining raises the film's levels against the substrate's, from where a common vacuum level puts them."}, "search": ["the learned potential PET-MAD, with D3's dispersion, relaxed 30 placings of 3 pairs of endings, and has a work of separation of 0.96 J/m² for this one", "RhF₃ ends, before relaxing and in one cell of its face, in F₂, Rh₂F₂ at 0.9 Å, F₂ at 1.7 Å, F₂ at 2.6 Å", "RbBr ends, before relaxing and in one cell of its face, in RbBr, RbBr at 3.4 Å"], "other_endings": ["in the same DFT with RhF₃ ending in F, F at 0.9 Å, Rh₂F₂ at 1.8 Å, F₂ at 2.6 Å (the cut goes through a plane of F₂, and leaves it partly filled, with F), which ranks 0.06 J/m² behind: valence offset −0.61 eV, conduction offset +1.55 eV, dipole −3.77 eV and work of separation 0.98 J/m², with a bare ionisation energy of 9.51 eV for RhF₃ and Rb–F nearest across (its joined cell's furthest atom, of F, moved 0.96 Å; less sure, for a field in a slab and states deep in a bare slab's gap)", "in the same DFT with RhF₃ ending in F₂, Rh₂F₂ at 1.8 Å, F₂ at 2.6 Å, which ranks 0.77 J/m² behind: valence offset +1.79 eV, conduction offset +3.94 eV, dipole −2.01 eV and work of separation 0.30 J/m², with a bare ionisation energy of 10.15 eV for RhF₃ and Rb–F nearest across (its joined cell's furthest atom, of Rb, moved 0.23 Å; less sure, for next to no gap in the joined cell and states deep in a bare slab's gap)"], "bonding": "shortest distance across 2.45 Å (Rb–F, the film's atom first); contacts within 1.17 times their covalent radii and 0.7 Å of both atoms' shortest: Rb–F 10.1 per nm² at 2.45–3.02 Å, Br–Rh 4.3 per nm² at 2.52–2.62 Å", "structure": {"cell_A": [[4.837, 0.0, 0.0], [0.0, 14.363, 0.0], [0.0, 0.0, 56.0]], "symbols": "F F Rh Rh F F F F F F Rh Rh F F F F F F Rh Rh F F F F F F Rh Rh F F F F F F Rh Rh F F F F F F Rh Rh F F F F F F Rh Rh F F F F F F Rh Rh F F F F F F Rh Rh F F F F F F Rh Rh F F F F F F Rh Rh F F F F F F Rh Rh F F F F F F Rh Rh F F F F F F Rh Rh F F F F F F Rh Rh F F F F F F Rh Rh F F F F F F Rh Rh F F F F F F Rh Rh F F F F Rb Br Rb Br Rb Br Rb Br Rb Br Rb Br Rb Br Rb Br Rb Br Rb Br Rb Br Rb Br Rb Br Rb Br Rb Br Rb Br Rb Br Rb Br", "substrate_atoms": 144, "positions_from_the_learned_potential_A": [[1.37, 6.93, 7.01], [3.46, 3.34, 7.0], [4.83, 2.69, 8.11], [0.01, 6.28, 8.11], [0.84, 4.48, 8.01], [3.99, 0.89, 8.0], [3.21, 5.52, 9.02], [1.62, 1.93, 9.02], [4.05, 3.05, 9.87], [0.78, 6.64, 9.88], [2.41, 5.91, 10.76], [2.42, 2.32, 10.76], [3.25, 0.53, 10.75], [1.58, 4.12, 10.75], [0.8, 1.61, 11.64], [4.04, 5.21, 11.64], [1.63, 6.32, 12.55], [3.21, 2.73, 12.55], [0.0, 2.0, 13.41], [0.0, 5.59, 13.41], [0.84, 3.79, 13.41], [4.0, 0.2, 13.41], [3.21, 4.86, 14.28], [1.63, 1.27, 14.28], [4.05, 2.39, 15.18], [0.79, 5.98, 15.18], [2.42, 5.25, 16.05], [2.42, 1.66, 16.05], [3.25, 7.05, 16.05], [1.58, 3.46, 16.05], [0.79, 0.93, 16.91], [4.05, 4.52, 16.91], [1.63, 5.65, 17.82], [3.21, 2.06, 17.82], [0.0, 1.33, 18.68], [0.0, 4.92, 18.68], [0.84, 3.13, 18.68], [4.0, 6.72, 18.68], [3.21, 4.19, 19.54], [1.63, 0.6, 19.54], [4.05, 1.73, 20.45], [0.79, 5.32, 20.45], [2.42, 4.59, 21.31], [2.42, 1.0, 21.31], [3.25, 6.38, 21.31], [1.58, 2.79, 21.31], [0.79, 0.27, 22.17], [4.05, 3.86, 22.17], [1.63, 4.99, 23.08], [3.21, 1.39, 23.08], [0.0, 0.67, 23.95], [0.0, 4.26, 23.95], [0.84, 2.46, 23.95], [4.0, 6.05, 23.95], [3.21, 3.53, 24.81], [1.63, 7.12, 24.81], [4.04, 1.07, 25.71], [0.82, 4.63, 25.72], [2.44, 3.91, 26.62], [2.41, 0.33, 26.54], [3.27, 5.7, 26.65], [1.6, 2.12, 26.56], [0.8, 6.81, 27.51], [4.13, 3.28, 27.46], [1.67, 4.23, 28.44], [3.19, 0.72, 28.28], [4.82, 14.26, 29.05], [0.03, 3.4, 29.31], [0.86, 1.64, 29.12], [4.19, 5.28, 29.46], [3.21, 2.69, 30.05], [1.8, 6.66, 30.14], [1.37, 14.11, 7.01], [3.46, 10.52, 7.0], [4.83, 9.88, 8.11], [0.01, 13.47, 8.11], [0.84, 11.66, 8.01], [3.99, 8.07, 8.0], [3.21, 12.7, 9.02], [1.62, 9.11, 9.02], [4.05, 10.23, 9.87], [0.78, 13.82, 9.88], [2.41, 13.1, 10.76], [2.42, 9.51, 10.76], [3.25, 7.71, 10.75], [1.58, 11.3, 10.75], [0.8, 8.8, 11.64], [4.04, 12.39, 11.64], [1.63, 13.5, 12.55], [3.21, 9.91, 12.55], [0.0, 9.18, 13.41], [0.0, 12.77, 13.41], [0.84, 10.97, 13.41], [4.0, 7.38, 13.41], [3.21, 12.04, 14.28], [1.63, 8.45, 14.28], [4.05, 9.57, 15.18], [0.79, 13.16, 15.18], [2.42, 12.44, 16.05], [2.42, 8.84, 16.05], [3.25, 14.23, 16.05], [1.58, 10.64, 16.05], [0.79, 8.12, 16.91], [4.05, 11.71, 16.91], [1.63, 12.83, 17.82], [3.21, 9.24, 17.82], [-0.0, 8.51, 18.68], [-0.0, 12.1, 18.68], [0.84, 10.31, 18.68], [4.0, 13.9, 18.68], [3.21, 11.37, 19.54], [1.63, 7.78, 19.54], [4.05, 8.91, 20.45], [0.79, 12.5, 20.45], [2.42, 11.77, 21.31], [2.42, 8.18, 21.31], [3.25, 13.57, 21.31], [1.58, 9.97, 21.31], [0.79, 7.45, 22.17], [4.05, 11.04, 22.17], [1.63, 12.17, 23.08], [3.21, 8.58, 23.08], [-0.0, 7.85, 23.95], [-0.0, 11.44, 23.95], [0.84, 9.64, 23.95], [4.0, 13.23, 23.95], [3.21, 10.71, 24.81], [1.63, 14.3, 24.81], [4.05, 8.21, 25.72], [0.79, 11.81, 25.72], [2.41, 11.09, 26.59], [2.44, 7.49, 26.62], [3.23, 12.89, 26.51], [1.6, 9.28, 26.64], [0.78, 13.93, 27.3], [4.07, 10.35, 27.4], [1.55, 11.53, 28.32], [3.28, 7.84, 28.38], [0.12, 7.16, 29.36], [4.71, 10.81, 29.22], [0.77, 9.03, 29.41], [3.86, 12.55, 29.06], [3.1, 10.1, 29.9], [1.51, 13.62, 30.01], [0.2, 12.04, 49.0], [2.61, 0.07, 48.99], [2.62, 0.08, 45.57], [0.19, 12.04, 45.56], [0.19, 12.04, 42.12], [2.61, 0.07, 42.12], [2.61, 0.07, 38.68], [0.19, 12.04, 38.68], [0.19, 12.03, 35.11], [2.61, 0.1, 35.18], [2.94, 0.44, 31.71], [0.07, 11.61, 31.66], [0.2, 7.25, 49.0], [2.61, 9.65, 48.99], [2.62, 9.66, 45.57], [0.19, 7.25, 45.56], [0.2, 7.25, 42.12], [2.61, 9.65, 42.12], [2.61, 9.65, 38.68], [0.2, 7.25, 38.68], [0.19, 7.24, 35.24], [2.61, 9.65, 35.37], [2.16, 9.32, 32.02], [4.53, 7.34, 31.84], [0.2, 2.47, 49.0], [2.61, 4.86, 48.99], [2.62, 4.87, 45.57], [0.19, 2.47, 45.56], [0.2, 2.46, 42.12], [2.61, 4.86, 42.12], [2.61, 4.86, 38.68], [0.2, 2.46, 38.68], [0.2, 2.52, 35.25], [2.61, 4.89, 35.28], [2.71, 4.86, 31.68], [0.5, 2.81, 31.86]], "relaxed_positions_A": [[1.37, 6.93, 7.01], [3.46, 3.34, 7.0], [4.83, 2.69, 8.11], [0.01, 6.28, 8.11], [0.84, 4.48, 8.01], [3.99, 0.89, 8.0], [3.21, 5.52, 9.02], [1.62, 1.93, 9.02], [4.05, 3.05, 9.87], [0.78, 6.64, 9.88], [2.41, 5.91, 10.76], [2.42, 2.32, 10.76], [3.25, 0.53, 10.75], [1.58, 4.12, 10.75], [0.8, 1.61, 11.64], [4.04, 5.21, 11.64], [1.63, 6.32, 12.55], [3.21, 2.73, 12.55], [0.0, 2.0, 13.41], [0.0, 5.59, 13.41], [0.84, 3.79, 13.41], [4.0, 0.2, 13.41], [3.21, 4.86, 14.28], [1.63, 1.27, 14.28], [4.05, 2.39, 15.18], [0.79, 5.98, 15.18], [2.42, 5.25, 16.05], [2.42, 1.66, 16.05], [3.25, 7.05, 16.05], [1.58, 3.46, 16.05], [0.79, 0.93, 16.91], [4.05, 4.52, 16.91], [1.63, 5.65, 17.82], [3.21, 2.06, 17.82], [0.0, 1.33, 18.68], [0.0, 4.92, 18.68], [0.84, 3.13, 18.68], [4.0, 6.72, 18.68], [3.21, 4.19, 19.54], [1.63, 0.6, 19.54], [4.05, 1.73, 20.45], [0.79, 5.32, 20.45], [2.42, 4.59, 21.31], [2.42, 1.0, 21.31], [3.25, 6.38, 21.31], [1.58, 2.79, 21.31], [0.79, 0.27, 22.17], [4.05, 3.86, 22.17], [1.63, 4.99, 23.08], [3.21, 1.39, 23.08], [0.0, 0.67, 23.95], [0.0, 4.26, 23.95], [0.84, 2.46, 23.95], [4.0, 6.05, 23.95], [3.21, 3.53, 24.81], [1.63, 7.12, 24.81], [4.04, 1.07, 25.71], [0.82, 4.63, 25.72], [2.44, 3.92, 26.61], [2.41, 0.33, 26.53], [3.26, 5.7, 26.64], [1.6, 2.12, 26.55], [0.79, 6.81, 27.48], [4.13, 3.27, 27.44], [1.66, 4.23, 28.42], [3.21, 0.71, 28.27], [4.84, 14.24, 29.01], [0.02, 3.39, 29.28], [0.87, 1.63, 29.05], [4.17, 5.26, 29.43], [3.2, 2.67, 30.0], [1.78, 6.59, 30.08], [1.37, 14.11, 7.01], [3.46, 10.52, 7.0], [4.83, 9.88, 8.11], [0.01, 13.47, 8.11], [0.84, 11.66, 8.01], [3.99, 8.07, 8.0], [3.21, 12.7, 9.02], [1.62, 9.11, 9.02], [4.05, 10.23, 9.87], [0.78, 13.82, 9.88], [2.41, 13.1, 10.76], [2.42, 9.51, 10.76], [3.25, 7.71, 10.75], [1.58, 11.3, 10.75], [0.8, 8.8, 11.64], [4.04, 12.39, 11.64], [1.63, 13.5, 12.55], [3.21, 9.91, 12.55], [0.0, 9.18, 13.41], [0.0, 12.77, 13.41], [0.84, 10.97, 13.41], [4.0, 7.38, 13.41], [3.21, 12.04, 14.28], [1.63, 8.45, 14.28], [4.05, 9.57, 15.18], [0.79, 13.16, 15.18], [2.42, 12.44, 16.05], [2.42, 8.84, 16.05], [3.25, 14.23, 16.05], [1.58, 10.64, 16.05], [0.79, 8.12, 16.91], [4.05, 11.71, 16.91], [1.63, 12.83, 17.82], [3.21, 9.24, 17.82], [0.0, 8.51, 18.68], [0.0, 12.1, 18.68], [0.84, 10.31, 18.68], [4.0, 13.9, 18.68], [3.21, 11.37, 19.54], [1.63, 7.78, 19.54], [4.05, 8.91, 20.45], [0.79, 12.5, 20.45], [2.42, 11.77, 21.31], [2.42, 8.18, 21.31], [3.25, 13.57, 21.31], [1.58, 9.97, 21.31], [0.79, 7.45, 22.17], [4.05, 11.04, 22.17], [1.63, 12.17, 23.08], [3.21, 8.58, 23.08], [0.0, 7.85, 23.95], [0.0, 11.44, 23.95], [0.84, 9.64, 23.95], [4.0, 13.23, 23.95], [3.21, 10.71, 24.81], [1.63, 14.3, 24.81], [4.05, 8.22, 25.72], [0.79, 11.82, 25.71], [2.41, 11.08, 26.58], [2.43, 7.49, 26.62], [3.23, 12.89, 26.51], [1.6, 9.29, 26.62], [0.76, 13.94, 27.27], [4.07, 10.34, 27.39], [1.56, 11.53, 28.32], [3.26, 7.85, 28.38], [0.11, 7.15, 29.33], [4.72, 10.8, 29.2], [0.78, 9.01, 29.37], [3.87, 12.55, 29.0], [3.1, 10.09, 29.87], [1.55, 13.61, 29.94], [0.19, 12.06, 48.96], [2.61, 0.09, 48.96], [2.62, 0.1, 45.54], [0.19, 12.06, 45.53], [0.19, 12.06, 42.09], [2.61, 0.09, 42.09], [2.61, 0.09, 38.65], [0.19, 12.06, 38.65], [0.19, 12.04, 35.13], [2.61, 0.11, 35.14], [2.9, 0.43, 31.71], [0.05, 11.68, 31.64], [0.19, 7.27, 48.96], [2.61, 9.67, 48.96], [2.62, 9.68, 45.54], [0.19, 7.27, 45.53], [0.19, 7.27, 42.09], [2.61, 9.67, 42.09], [2.61, 9.67, 38.65], [0.19, 7.27, 38.65], [0.19, 7.26, 35.23], [2.61, 9.66, 35.35], [2.16, 9.39, 32.03], [4.52, 7.37, 31.81], [0.19, 2.49, 48.96], [2.61, 4.88, 48.96], [2.62, 4.89, 45.54], [0.19, 2.49, 45.53], [0.19, 2.48, 42.09], [2.61, 4.88, 42.09], [2.61, 4.88, 38.65], [0.19, 2.48, 38.65], [0.2, 2.53, 35.24], [2.61, 4.89, 35.24], [2.72, 4.87, 31.69], [0.5, 2.8, 31.79]], "largest_force_eV_per_A": 0.033}, "run_times": ["structure search with the learned potential PET-MAD and D3 (180 atoms): 468 s on 16 vCPUs (Intel Xeon).", "r²SCAN+rVV10 potentials and edges of a bulk crystal in our DFT code, 2 runs (2 to 8 atoms): 4 s each on 16 vCPUs (AMD EPYC).", "HSE06 band edges of a bulk crystal in our DFT code, 2 runs (2 to 8 atoms): 5 to 6 s each on 16 vCPUs (AMD EPYC).", "r²SCAN+rVV10 relaxation of a slab in our DFT code, 7 runs (36 to 180 atoms): 32 to 970 s each on 16 vCPUs (AMD EPYC).", "r²SCAN+rVV10 single point of a slab in our DFT code, 7 runs (36 to 180 atoms): 29 to 473 s each on 16 vCPUs (AMD EPYC, Intel Xeon)."]}